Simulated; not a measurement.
{"property": "how strain changes a point defect's energies", "host": "bixbyite Y2O3", "formula": "Y2O3", "defect": "F on a site of O paired with F on a site of O", "symbol": "F_O–F_O", "method": "Plane-wave PAW DFT in our DFT code, in a supercell of 160 sites with one k-point away from Γ, Gaussian smearing of 0.01 eV and no symmetry, at 0 K and without vibrations, dispersion or spin–orbit coupling. Each charge starts from its own lowest site, structure and spin, which a search of many sites, rebonded shapes and random moves had found in r²SCAN and HSE06, without strain and with an older build. HSE06 relaxed the atoms to 0.005 eV/Å without strain, and to 0.01 at each strain of the series. DD-r²SCAN and r²SCAN each moved the atoms again, without strain. Each method has its own lattice and elastic constants, and its cutoff's middle is 510 eV in HSE06, 570 eV in DD-r²SCAN and 570 eV in r²SCAN. DD-r²SCAN is a dielectric-dependent global hybrid on r²SCAN, whose 26.7% of exact exchange is the inverse of r²SCAN's optical permittivity. Each relaxed cell was searched for lower electronic states, with an open shell's net spin held. A strained one starts from the unstrained structure and magnetic order, so another form may come lower under strain. Dipoles come from the stress less the perfect supercell's, averaged over the defect's own symmetry. Charged formation energies have Kumagai and Oba's correction, with r²SCAN's static permittivity and its slope in the strain. Their dipoles take the band edge's own slope, in place of the program's estimated offset.", "known_error": "Against measurements, and as a share of their mean size, HSE06 missed the volumes of 12 dopants in Si, Ge, GaAs and diamond by 20% on average, the pressure shifts of 16 levels in Si, Ge, GaAs and InP by 19%, and the traceless dipoles of 6 defects in Si and diamond by 26%, with every clear sign right. Most of those levels' shifts are largely the band's own. No other host was checked, and so no oxide or nitride.", "definitions": "Strain and stress are positive in tension. The conventional cell's a lies along x and its b in the plane of x and y, and tensors are listed as xx, yy, zz, yz, xz and xy. The elastic dipole is minus the formation energy's slope in the strain, with the atoms' chemical potentials fixed. The relaxation volume is that energy's slope in the pressure, where 1 Å³ is 6.24 meV/GPa. It's the crystal's change of volume at a fixed number of sites. An atom's listed neighbours are only its nearest, and may leave out bonds that are over about a tenth longer. A charged defect's values depend on where its electrons go, and have the Fermi level tied to the valence band's top unless they name the conduction band. Where a strain splits either edge, dipoles and slopes take its mean, while the series takes the highest valence state and the lowest conduction one. Under biaxial strain the crystal is a film on the named plane with a free face, and under uniaxial stress a bar along the named direction with free sides, both by linear elasticity. Slopes are for the printed orientation under each equivalent plane or direction. The series takes at each sign the one that lowers the energy most, as if the defect could turn. Each charge is oriented and turned by itself, so the difference of two charges' printed slopes needn't be a level's. The values hold only for the printed form and its copies under the host's symmetry. Any form on an unlike site or along an unlike bond wasn't strained, though it can lie close in energy and have slopes of the other sign.", "notes": ["At the charge +2: In the search this pair lay above its separated parts at every Fermi level, so it isn't bound, and would last only while they can't move.", "By the search it can also take the charge -2, at which it wasn't strained.", "All the methods share a supercell and k-point that needn't have the host's symmetry. Where an unpaired electron has nearly equal orbitals to choose from, that can pick one or turn the dipole."], "host_crystal": {"space_group": "Ia-3", "a_b_c_Å": {"HSE06": [10.587, 10.587, 10.587], "DD-r²SCAN": [10.566, 10.566, 10.566], "r²SCAN": [10.609, 10.609, 10.609]}, "volume_per_atom_Å3": {"HSE06": 14.83, "DD-r²SCAN": 14.75, "r²SCAN": 14.93}, "bulk_modulus_GPa": {"HSE06": 149, "DD-r²SCAN": 156, "r²SCAN": 149}, "elastic_constants_in_HSE06_GPa": {"C11": 226, "C12": 110, "C44": 76}, "band_gap_eV": {"HSE06": 5.69, "DD-r²SCAN": 6.87, "r²SCAN": 4.67}, "gap_under_pressure_meV_per_GPa": {"HSE06": 28.9, "DD-r²SCAN": 29.2, "r²SCAN": 27.2}, "dipole_to_add_per_unit_charge_for_the_conduction_band_in_HSE06_eV": [4.3, 4.3, 4.3, 0.0, 0.0, 0.0]}, "states": [{"charge": 2, "net_spin_μB": 0, "structure_in_HSE06": {"point_group_within_0.1_Å": "1", "in_words": "One F has 4 Y at 2.32 to 2.48 Å, and lies on a site of O, which in the perfect crystal has 4 neighbours at a mean 2.28 Å. One F has 4 Y at 2.35 to 2.48 Å, and lies on a site of O, which in the perfect crystal has 4 neighbours at a mean 2.28 Å.", "nearest_atoms_Å": ["F -1.38 0.17 -1.21", "F 1.39 -0.17 1.21", "Y 0.30 -1.32 -0.50", "Y -2.44 1.91 -0.02", "Y 0.58 1.57 2.65", "Y 3.01 -1.21 2.65", "Y -2.43 -1.25 -2.83", "Y 2.97 1.18 -0.13", "Y -0.03 1.53 -2.79"]}, "Bader_charges_and_volumes_in_HSE06": "F -0.87 e and 14.2 Å³; F -0.87 e and 14.2 Å³; the perfect host's O -1.49 e and 16.2 Å³; the perfect host's Y +2.23 e and 12.8 Å³", "elastic_dipole_eV": {"HSE06": [2.3, 3.2, 3.0, 0.5, 0.5, -0.8], "DD-r²SCAN": [1.9, 2.7, 2.5, 0.2, 0.5, -0.7], "r²SCAN": [2.1, 2.9, 2.7, 0.3, 0.5, -0.7]}, "relaxation_volume_Å3": {"HSE06": 3.1, "DD-r²SCAN": 2.5, "r²SCAN": 2.8}, "relaxation_volume_with_the_Fermi_level_at_the_conduction_band_Å3": {"HSE06": 12.3, "DD-r²SCAN": 11.8, "r²SCAN": 11.5}, "slopes_of_the_formation_energy": {"meV_per_%_of_biaxial_strain": {"(0 0 1)": {"HSE06": -27, "DD-r²SCAN": -22, "r²SCAN": -23}, "(0 1 0)": {"HSE06": -21, "DD-r²SCAN": -17, "r²SCAN": -18}, "(1 0 0)": {"HSE06": -39, "DD-r²SCAN": -33, "r²SCAN": -35}}, "meV_per_%_of_strain_under_uniaxial_stress": {"[1 1 0], [1 0 -1]": {"HSE06": -2, "DD-r²SCAN": -1, "r²SCAN": -1}, "[1 -1 0]": {"HSE06": -20, "DD-r²SCAN": -17, "r²SCAN": -18}, "[1 0 1]": {"HSE06": -15, "DD-r²SCAN": -13, "r²SCAN": -13}, "[0 1 -1]": {"HSE06": -10, "DD-r²SCAN": -10, "r²SCAN": -11}, "[0 1 1]": {"HSE06": -21, "DD-r²SCAN": -16, "r²SCAN": -17}}}}, {"charge": 0, "net_spin_μB": 0, "structure_in_HSE06": {"point_group_within_0.1_Å": "1", "in_words": "One F lies between the sites, with 4 Y at 2.32 to 2.46 Å, 1 F at 2.48 Å and 4 O at 2.57 to 2.71 Å. One F has 3 Y at 2.27 to 2.36 Å, 1 F at 2.48 Å and 1 Y at 2.57 Å, and lies 0.24 Å from a site of O, which in the perfect crystal has 4 neighbours at a mean 2.28 Å. A site of O, which in the perfect crystal has 4 neighbours at a mean 2.28 Å, is empty, with 4 Y at 2.21 to 2.36 Å from its middle.", "nearest_atoms_Å": ["F -0.74 -0.16 0.77", "F 1.68 0.37 0.84", "Y 0.59 -1.46 -0.60", "Y -2.24 1.21 -0.46", "Y 3.09 1.31 -0.67", "Y -2.34 -1.09 -3.26", "Y 0.22 1.26 2.44", "Y 0.35 1.28 -2.91", "Y 3.05 -1.07 2.11", "Y -2.24 -1.68 2.01", "O -0.91 -2.70 0.43", "O -0.78 2.44 0.84", "O -1.33 -0.11 3.36", "O -3.45 -0.11 0.94"]}, "elastic_dipole_eV": {"HSE06": [4.5, 5.7, 5.4, 0.7, -0.4, 0.8], "DD-r²SCAN": [4.2, 5.5, 5.1, 0.6, -0.4, 0.8], "r²SCAN": [4.1, 5.5, 5.0, 0.6, -0.4, 0.8]}, "relaxation_volume_Å3": {"HSE06": 5.6, "DD-r²SCAN": 5.1, "r²SCAN": 5.2}, "slopes_of_the_formation_energy": {"meV_per_%_of_biaxial_strain": {"(0 0 1)": {"HSE06": -50, "DD-r²SCAN": -45, "r²SCAN": -47}, "(0 1 0)": {"HSE06": -43, "DD-r²SCAN": -38, "r²SCAN": -35}, "(1 0 0)": {"HSE06": -67, "DD-r²SCAN": -64, "r²SCAN": -63}}, "meV_per_%_of_strain_under_uniaxial_stress": {"[1 1 0]": {"HSE06": -30, "DD-r²SCAN": -28, "r²SCAN": -29}, "[1 -1 0]": {"HSE06": -10, "DD-r²SCAN": -8, "r²SCAN": -9}, "[1 0 -1]": {"HSE06": -22, "DD-r²SCAN": -20, "r²SCAN": -19}, "[1 0 1]": {"HSE06": -13, "DD-r²SCAN": -11, "r²SCAN": -10}, "[0 1 -1]": {"HSE06": -18, "DD-r²SCAN": -19, "r²SCAN": -19}, "[0 1 1]": {"HSE06": -35, "DD-r²SCAN": -33, "r²SCAN": -32}}}}, {"charge": -1, "net_spin_μB": 1, "structure_in_HSE06": {"point_group_within_0.04_Å": "1", "in_words": "One F lies between the sites, with 4 Y at 2.32 to 2.42 Å, 1 F at 2.49 Å and 5 O at 2.58 to 2.71 Å. One F has 4 Y at 2.33 to 2.49 Å, 1 F at 2.49 Å and 1 O at 2.75 Å, and lies 0.23 Å from a site of O, which in the perfect crystal has 4 neighbours at a mean 2.28 Å. A site of O, which in the perfect crystal has 4 neighbours at a mean 2.28 Å, is empty, with 4 Y at 2.28 to 2.44 Å from its middle. The host's other largest moves are Y by 0.31 Å. The largest moments, in μB, are 0.23 on Y.", "nearest_atoms_Å": ["F -0.86 1.59 -1.14", "F -0.79 -0.84 -0.65", "Y 0.59 0.88 3.00", "Y 0.61 0.27 -2.37", "Y -2.41 0.64 0.29", "Y 0.76 -2.37 0.19", "Y -2.11 -2.18 -2.05", "Y 3.32 -2.17 2.68", "Y 2.96 0.55 0.28", "Y -1.99 3.10 -2.65", "Y 0.51 3.06 0.20", "O -3.36 2.20 -1.08", "O -0.37 1.79 -3.67", "O -0.81 1.65 1.47", "O 1.78 1.80 -1.24", "O -0.90 4.30 -1.09", "O -0.55 -3.52 -1.24"]}, "elastic_dipole_eV": {"HSE06": [10.9, 9.1, 9.2, -0.9, -0.3, -0.9], "DD-r²SCAN": [10.8, 9.0, 9.2, -0.9, -0.2, -0.8], "r²SCAN": [10.5, 8.6, 9.0, -0.9, -0.3, -0.7]}, "relaxation_volume_Å3": {"HSE06": 10.5, "DD-r²SCAN": 9.9, "r²SCAN": 10.1}, "relaxation_volume_with_the_Fermi_level_at_the_conduction_band_Å3": {"HSE06": 5.8, "DD-r²SCAN": 5.3, "r²SCAN": 5.7}, "slopes_of_the_formation_energy": {"meV_per_%_of_biaxial_strain": {"(0 0 1)": {"HSE06": -109, "DD-r²SCAN": -106, "r²SCAN": -102}, "(0 1 0)": {"HSE06": -112, "DD-r²SCAN": -111, "r²SCAN": -108}, "(1 0 0)": {"HSE06": -77, "DD-r²SCAN": -74, "r²SCAN": -70}}, "meV_per_%_of_strain_under_uniaxial_stress": {"[1 1 0]": {"HSE06": -34, "DD-r²SCAN": -34, "r²SCAN": -33}, "[1 -1 0]": {"HSE06": -54, "DD-r²SCAN": -52, "r²SCAN": -49}, "[1 0 -1]": {"HSE06": -49, "DD-r²SCAN": -48, "r²SCAN": -47}, "[1 0 1], [0 1 -1]": {"HSE06": -41, "DD-r²SCAN": -41, "r²SCAN": -40}, "[0 1 1]": {"HSE06": -21, "DD-r²SCAN": -20, "r²SCAN": -17}}}}], "levels": [{"transition": "(+2/0)", "notes": ["These charges' lowest forms are different centres, on unlike sites, along unlike axes or with their parts exchanged. So this level and its shifts hold only if the defect can move from one to the other."], "above_the_valence_band_eV": {"HSE06": 4.71, "DD-r²SCAN": 5.43, "r²SCAN": 3.93}, "growth_of_its_distance_from_the_valence_band_meV_per_GPa": {"HSE06": 8, "DD-r²SCAN": 8, "r²SCAN": 8}, "growth_of_its_distance_from_the_conduction_band_meV_per_GPa": {"HSE06": 21, "DD-r²SCAN": 21, "r²SCAN": 19}}, {"transition": "(0/-1)", "above_the_valence_band_eV": {"HSE06": 5.25, "DD-r²SCAN": 5.98, "r²SCAN": 4.44}, "growth_of_its_distance_from_the_valence_band_meV_per_GPa": {"HSE06": 30, "DD-r²SCAN": 31, "r²SCAN": 30}, "growth_of_its_distance_from_the_conduction_band_meV_per_GPa": {"HSE06": -1, "DD-r²SCAN": -1, "r²SCAN": -3}}], "agreement_of_the_methods": "Each of the defect's volumes and slopes has 3 methods. Of the 32 that aren't close to zero, they agree on every sign, and their range is a median 9% of the largest size. They agree on the order of the charges' volumes. With r²SCAN in VASP at 600 eV, on the same lattice, elastic constants and k-points, the relaxation volume of the charge 0 is 5.2 Å³ against 5.2, which differs by 1% of the host's volume per atom. Its dipole's components change by up to 0.1 eV and its principal values by 0.1, of at most 6.0.", "series_in_HSE06": {"hydrostatic_pressure": {"volume_change_%": [-1.5, 0.0, 1.5], "pressure_GPa": [2.31, 0.0, -2.16], "band_gap_eV": [5.75, 5.685, 5.621], "charge_+2": {"change_in_formation_energy_meV": [40, 0, -44], "the_same_at_the_conduction_band_meV": [170, 0, -173], "mean_distance_from_F_to_its_4_nearest_Y_Å": [2.386, 2.401, 2.415]}, "charge_0": {"change_in_formation_energy_meV": [77, 0, -79], "mean_distance_from_F_to_its_4_nearest_Y_Å": [2.371, 2.385, 2.399], "mean_distance_from_F_to_its_3_nearest_Y_Å": [2.315, 2.324, 2.335]}, "charge_-1": {"change_in_formation_energy_meV": [144, 0, -145], "mean_distance_from_F_to_its_4_nearest_Y_Å": [2.367, 2.38, 2.393]}, "(+2/0)_between_different_centres_above_the_valence_band_eV": [4.726, 4.708, 4.69], "(0/-1)_above_the_valence_band_eV": [5.315, 5.248, 5.182]}, "biaxial_strain_on_(0 0 1)_unless_another_is_named": {"strain_%": [-2.0, -1.0, 0.0, 1.0, 2.0], "stress_GPa": [-4.82, -2.34, 0.0, 2.22, 4.31], "volume_change_per_unit_strain": 1.02, "band_gap_eV": [5.732, 5.714, 5.685, 5.617, 5.537], "rise_of_the_valence_top_beyond_its_mean_slope_meV": [33, 13, 0, 23, 56], "charge_+2": {"plane": ["(0 1 0)", "(0 1 0)", null, "(1 0 0)", "(1 0 0)"], "change_in_formation_energy_meV": [88, 42, 0, 2, 15], "the_same_at_the_conduction_band_meV": [181, 100, 0, -135, -281], "mean_distance_from_F_to_its_4_nearest_Y_Å": [2.385, 2.393, 2.401, 2.413, 2.425]}, "charge_0": {"plane": ["(0 1 0)", "(0 1 0)", null, "(1 0 0)", "(1 0 0)"], "change_in_formation_energy_meV": [93, 45, 0, -64, -123], "mean_distance_from_F_to_its_4_nearest_Y_Å": [2.367, 2.376, 2.385, 2.394, 2.404], "mean_distance_from_F_to_its_3_nearest_Y_Å": [2.307, 2.316, 2.324, 2.33, 2.335]}, "charge_-1": {"plane": ["(1 0 0)", "(1 0 0)", null, "(0 1 0)", "(0 1 0)"], "change_in_formation_energy_meV": [136, 67, 0, -127, -251], "mean_distance_from_F_to_its_4_nearest_Y_Å": [2.366, 2.373, 2.38, 2.389, 2.397]}, "(+2/0)_between_different_centres_above_the_valence_band_eV": [4.71, 4.709, 4.708, 4.675, 4.638], "(0/-1)_above_the_valence_band_eV": [5.292, 5.271, 5.248, 5.185, 5.121]}, "uniaxial_stress_along_[1 1 0]_unless_another_is_named": {"strain_%": [-1.0, 0.0, 1.0], "stress_GPa": [-1.86, 0.0, 1.8], "volume_change_per_unit_strain": 0.41, "band_gap_eV": [5.696, 5.685, 5.658], "rise_of_the_valence_top_beyond_its_mean_slope_meV": [5, 0, 8], "charge_+2": {"direction": ["[1 1 0]", null, "[0 1 1]"], "change_in_formation_energy_meV": [10, 0, -7], "the_same_at_the_conduction_band_meV": [32, 0, -62], "mean_distance_from_F_to_its_4_nearest_Y_Å": [2.397, 2.401, 2.408]}, "charge_0": {"direction": ["[1 -1 0]", null, "[0 1 1]"], "change_in_formation_energy_meV": [9, 0, -35], "mean_distance_from_F_to_its_4_nearest_Y_Å": [2.381, 2.385, 2.391], "mean_distance_from_F_to_its_3_nearest_Y_Å": [2.319, 2.324, 2.323]}, "charge_-1": {"direction": ["[0 1 1]", null, "[1 -1 0]"], "change_in_formation_energy_meV": [13, 0, -62], "mean_distance_from_F_to_its_4_nearest_Y_Å": [2.377, 2.38, 2.386]}, "(+2/0)_between_different_centres_above_the_valence_band_eV": [4.707, 4.708, 4.694], "(0/-1)_above_the_valence_band_eV": [5.253, 5.248, 5.221]}}, "run_times": ["HSE06 relaxation and search for lower states of the perfect supercell, in our DFT code (160 atoms): 39 s on one H200.", "HSE06 relaxation and search for lower states, in our DFT code, 3 runs (160 atoms): 1,397 to 3,030 s each on 16 vCPUs (AMD EPYC, Intel Xeon).", "HSE06 relaxations and searches for lower states under strain of the perfect supercell, in our DFT code, 5 runs (160 atoms): 62 to 134 s each on one H200.", "HSE06 relaxations and searches for lower states under strain of the perfect supercell, in our DFT code (160 atoms): 123 s on one H100.", "HSE06 relaxations and searches for lower states under strain, in our DFT code, 3 runs (160 atoms): 14,307 to 17,160 s each on 16 vCPUs (Intel Xeon).", "DD-r²SCAN relaxation and search for lower states of the perfect supercell, in our DFT code (160 atoms): 51 s on one H200.", "DD-r²SCAN relaxation and search for lower states, in our DFT code, 3 runs (160 atoms): 61 to 160 s each on one H100.", "r²SCAN relaxation and search for lower states of the perfect supercell, in our DFT code (160 atoms): 117 s on 16 vCPUs (AMD EPYC).", "r²SCAN relaxation and search for lower states, in our DFT code, 3 runs (160 atoms): 378 to 1,385 s each on 16 vCPUs (AMD EPYC, Intel Xeon)."]}